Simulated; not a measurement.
{"material": "amorphous Ge₂₈Sb₁₇S₅₅", "family": "chalcogenide glasses", "design": {"Ge": 28, "As": 0, "Sb": 17, "Si": 0, "Ga": 0, "chalcogens": {"S": 100}}, "nominal_atomic_percent": {"Ge": 28, "Sb": 17, "S": 55.0}, "method": "One small cell of this glass, which a learned potential quenched from the melt. r²SCAN-D3 in the DFT code relaxed the atoms without spin, in a cell whose volume the potential had set, and HSE06 was run on the result. A gap lies between a cell's highest filled and lowest empty levels at Γ. The gap without tail states leaves about four orbitals per hundred atoms out of each band. The formation energy is from the elements' crystals, with no correction. The quench is many orders of magnitude faster than any real melt's, and the glass has no hydrogen or pores, so a deposited film may be denser or lighter. This composition may crystallise or unmix when it is really melted. In tests r²SCAN-D3 lowered the potential's resting cells by 20 to 75 meV/atom, so the potential's structures are approximate.", "check_against_measurements": "None of these values has been checked against measurements.", "atoms_in_the_cell": {"Ge": 23, "S": 45, "Sb": 14}, "shows_crystalline_order": false, "formation_energy_ev_per_atom": -0.202, "r2scan_gap_ev": 0.834, "r2scan_gap_without_tail_states_ev": 1.851, "hse06_gap_ev": 1.125, "hse06_gap_without_tail_states_ev": 2.3, "relaxation": {"converged": true, "steps": 32, "energy_change_ev": -5.387, "largest_force_left_ev_per_angstrom": 0.032}, "structure_from_the_learned_potential": {"cubic_cell_side_angstrom": 13.028, "positions_angstrom": {"Ge": [[6.241, 7.611, 9.713], [5.326, 5.674, 12.06], [7.149, 6.233, 4.345], [1.329, 10.774, 6.105], [10.966, 2.314, 10.321], [12.935, 11.681, 1.762], [11.241, 12.926, 10.13], [1.307, 7.209, 6.97], [4.23, 0.387, 3.291], [1.639, 8.613, 3.47], [11.529, 3.426, 8.172], [0.908, 3.931, 7.813], [8.917, 12.013, 7.352], [7.934, 9.188, 6.068], [10.808, 3.132, 0.951], [2.662, 10.02, 9.451], [7.846, 1.013, 9.91], [11.353, 9.797, 4.491], [1.328, 0.204, 8.556], [5.222, 1.019, 7.359], [8.407, 9.018, 2.804], [0.874, 7.919, 0.252], [1.123, 2.012, 2.309]], "S": [[5.635, 12.885, 5.187], [12.379, 2.576, 12.133], [12.718, 11.564, 4.776], [6.769, 9.603, 4.196], [4.99, 3.237, 6.673], [5.86, 0.621, 10.848], [9.98, 10.615, 2.927], [4.207, 11.1, 12.696], [2.914, 9.859, 4.814], [11.568, 8.655, 0.238], [1.939, 2.314, 9.027], [7.72, 1.359, 7.665], [5.477, 2.518, 3.143], [12.568, 7.963, 4.001], [8.832, 2.731, 10.937], [10.421, 5.312, 7.599], [3.892, 4.221, 11.133], [11.066, 2.321, 6.241], [1.684, 0.1, 1.288], [10.203, 9.362, 6.365], [9.096, 12.087, 9.863], [11.958, 2.06, 2.685], [7.091, 10.572, 7.581], [1.951, 2.046, 4.412], [12.006, 5.253, 1.218], [1.192, 8.927, 11.14], [2.156, 3.692, 1.218], [2.46, 12.576, 6.749], [1.597, 9.88, 1.586], [11.183, 5.843, 10.871], [0.713, 9.482, 7.851], [1.195, 5.905, 8.874], [2.095, 12.127, 10.295], [8.042, 3.976, 5.094], [7.567, 9.11, 0.684], [12.228, 12.682, 8.115], [6.461, 12.45, 1.927], [2.831, 6.86, 2.841], [4.428, 7.726, 11.712], [9.188, 7.003, 3.3], [4.751, 6.172, 8.631], [5.723, 5.295, 1.183], [11.968, 11.763, 11.907], [7.23, 5.854, 10.925], [7.517, 7.065, 6.547]], "Sb": [[6.25, 2.934, 0.829], [7.373, 0.851, 3.731], [0.209, 4.994, 11.927], [10.53, 4.51, 5.263], [1.211, 4.32, 5.101], [4.064, 7.59, 6.758], [8.062, 11.552, 0.217], [3.582, 2.352, 12.728], [3.862, 5.495, 4.711], [10.185, 6.496, 13.017], [4.709, 9.011, 0.826], [11.846, 9.522, 10.899], [7.13, 4.098, 7.467], [6.043, 11.192, 11.106]]}}, "structure_relaxed_by_dft": {"cubic_cell_side_angstrom": 13.028, "positions_angstrom": {"Ge": [[6.825, 7.183, 9.453], [5.72, 5.484, 11.785], [7.4, 6.119, 4.1], [1.317, 10.659, 6.149], [11.032, 2.246, 10.426], [12.91, 12.072, 2.211], [11.269, 12.85, 10.247], [1.725, 7.2, 7.128], [3.301, 0.633, 3.949], [1.34, 8.87, 3.24], [11.471, 3.497, 8.232], [0.804, 4.122, 7.882], [8.279, 12.236, 6.49], [7.994, 9.059, 6.114], [10.832, 3.323, 0.821], [3.059, 10.529, 10.148], [8.004, 0.739, 9.967], [11.284, 9.913, 4.608], [1.292, 0.246, 8.668], [5.39, 0.551, 7.63], [8.58, 9.024, 2.748], [1.551, 7.834, 12.861], [1.062, 2.406, 2.53]], "S": [[6.155, 12.674, 5.38], [12.344, 2.598, 12.189], [12.684, 11.679, 4.906], [6.985, 9.561, 4.182], [4.357, 2.471, 6.943], [5.984, 0.44, 10.832], [10.072, 10.717, 2.934], [4.02, 10.786, 12.316], [2.79, 9.805, 4.735], [11.282, 8.814, 0.224], [1.707, 2.4, 9.094], [7.722, 1.303, 7.823], [5.152, 2.383, 3.205], [12.457, 8.112, 4.091], [8.924, 2.284, 11.242], [10.094, 5.159, 7.728], [3.965, 4.227, 11.075], [11.161, 2.259, 6.356], [1.916, 0.425, 1.862], [10.2, 9.519, 6.475], [9.243, 11.899, 9.913], [11.899, 2.383, 2.683], [7.123, 10.435, 7.598], [1.801, 2.282, 4.614], [12.044, 5.45, 1.097], [1.255, 8.942, 10.858], [2.154, 3.933, 1.3], [2.461, 12.419, 6.915], [1.197, 10.287, 1.566], [11.52, 6.313, 10.783], [0.498, 9.156, 7.537], [1.398, 5.976, 9.044], [2.207, 12.636, 10.553], [8.335, 4.004, 4.45], [7.592, 9.133, 0.787], [12.282, 12.437, 8.276], [5.901, 12.35, 1.796], [2.277, 7.001, 2.618], [5.351, 7.623, 11.357], [9.398, 7.023, 3.091], [4.905, 6.032, 8.431], [6.039, 5.117, 0.941], [12.112, 11.773, 11.988], [7.496, 5.187, 10.49], [7.84, 6.885, 6.364]], "Sb": [[5.96, 2.656, 0.839], [7.067, 0.793, 3.415], [0.496, 5.467, 12.031], [10.59, 4.466, 5.381], [1.301, 5.131, 5.421], [4.323, 7.771, 6.726], [7.765, 11.559, 0.398], [3.336, 2.477, 12.624], [4.208, 5.58, 4.826], [10.224, 6.641, 12.866], [3.884, 7.967, 0.833], [11.829, 9.486, 10.986], [5.935, 4.324, 6.837], [6.121, 10.951, 11.147]]}}, "run_times": ["a learned potential's quench at 0.5 K/ps in LAMMPS, 4 melts to a run, 4 runs (400 atoms): 6,398 to 7,802 s each on 4 vCPUs (AMD EPYC).", "a learned potential's quench of 6 small cells in LAMMPS (82 atoms): 277 s on 4 vCPUs (AMD EPYC).", "r²SCAN-D3 relaxation, 6 runs (82 atoms): 118 to 686 s each on 16 vCPUs (AMD EPYC, Intel Xeon).", "r²SCAN-D3 single point, 6 runs (82 atoms): 7 to 17 s each on 16 vCPUs (AMD EPYC, Intel Xeon).", "HSE06 single point, 6 runs (82 atoms): 14 to 41 s each on 16 vCPUs (AMD EPYC, Intel Xeon)."]}